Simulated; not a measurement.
{"material": "P-62m CaAgP(10-10) on F-43m CdS(111)A", "family": "junctions of semiconductors and insulators", "design": {"substrate": "CdS F-43m", "film": "CaAgP", "fit": 1}, "method": "One abrupt interface between two stoichiometric slabs in vacuum, at 0 K, with the film strained to the substrate. Indices are on the axes of each space group's standard setting. Each crystal was relaxed beforehand in r²SCAN+rVV10 in VASP. The learned potential PET-MAD ranked its faces and endings, and with D3 chose the arrangement, and but for magnetic metals and some other magnets set the film's thinning and inner displacements and each slab's far face, which DFT holds as they are. r²SCAN+rVV10 in our DFT code (PAW, 480 eV, dipole correction) relaxed up to 6 Å on each side of the interface, and the same atoms of each slab alone, for up to three pairs of endings. The values are those of the pair with the highest work of separation less the cost of its two cuts, which is the potential's less what the bare slabs gain in DFT. Band edges are those of the unstrained bulk crystals in HSE06, plus any spin–orbit shift from r²SCAN in VASP, lined up by the atoms' potentials in each slab's middle, and followed to the interface along any field there.", "check_against_measurements": {"summary": "The valence offsets were compared with published measurements on 103 pairs, whatever face was measured, and the conduction offsets on 40, many of them derived from measured gaps. They were 0.91 and 0.93 eV off (root mean square). Half of the valence offsets were within 0.38 eV, but 19 missed by over 1 eV, and the worst by 3.9 eV. Sorted afterwards, those with a face that is said to be made neutral by a partly filled plane, or with a warning of a field, did no better than predicting no change, and those with a gap of over 6 eV were about 1.2 eV off. The work and the dipole are unchecked. About a fifth of the library was added after this comparison: most of its magnets, ordered alloys and semimetals, every crystal of over 24 atoms, and those with Pr, Nd or a noble gas.", "properties": {"valence offset": {"bar": "missed, with a mean error in a change of 0.92 eV, against a bar of 0.35 and 1.76 for predicting no change", "least_change_taken_as_resolved": "0.95 eV"}, "conduction offset": {"bar": "missed, with a mean error in a change of 0.70 eV, against a bar of 0.35 and 1.42 for predicting no change", "least_change_taken_as_resolved": "0.95 eV"}}}, "known_limit": "Our DFT code often warns that a k-mesh, which is shifted off Γ, lacks the crystal's symmetry. For 107 bulk crystals with that warning, the HSE06 gaps were within 0.1 eV of VASP's. Its effect on the slabs is untested.", "warnings": ["Nothing tests how far the two crystals would react in time, or whether this interface could be grown. Other faces, endings or oxygen contents can give very different values."], "caution": "Some of these results are doubtful; see the notes after them.", "substrate": {"formula": "CdS", "space_group": "F-43m", "lattice_lengths_A": [5.862, 5.862, 5.862], "face": "(111)A", "cells_in_the_ending": 4, "outer_planes_before_relaxing": "Cd₃, S₄ at 0.8 Å", "on_the_relaxed_bare_face": "each element's outermost atom lies at a depth of 0.0 Å for Cd and 0.1 Å for S", "hse06_gap_eV": 2.11, "r2scan_rvv10_gap_without_spin_orbit_coupling_eV": 1.5, "spin_orbit_coupling_included": true, "bare_ionisation_energy_eV": 5.9, "bare_electron_affinity_eV": 3.79}, "film": {"formula": "CaAgP", "space_group": "P-62m", "lattice_lengths_A": [7.004, 7.004, 4.173], "face": "(10-10)", "cells_in_the_ending": 1, "outer_planes_before_relaxing": "Ca, P at 0.5 Å, Ag at 1.0 Å, CaAgP at 2.5 Å", "on_the_relaxed_bare_face": "each element's outermost atom lies at a depth of 0.0 Å for Ca, 0.5 Å for P and 1.1 Å for Ag", "note": "The lattice lengths are the unstrained crystal's, and the bare levels the strained film's.", "hse06_gap_eV": 0.14, "r2scan_rvv10_gap_without_spin_orbit_coupling_eV": 0.08, "spin_orbit_coupling_included": true, "bare_ionisation_energy_eV": 2.58, "bare_electron_affinity_eV": 2.44}, "fit": "2 cells of CaAgP(10-10) on 4 of CdS(111)A, with [1-21-3] along [10-1], in 59.5 Å² and 128 atoms; the film is strained by +2.5% and −0.7% in the plane and −0.5% along its normal", "values": {"valence_offset_eV": 1.96, "conduction_offset_eV": -0.0, "work_of_separation_J_per_m2": 1.31, "shortest_distance_across_A": 2.68, "interface_dipole_eV": -1.36, "alignment": "between types I and II, as the two conduction edges are nearly level"}, "standard_errors": {"work_of_separation_J_per_m2": 0.02, "valence_offset_eV": 0.23, "conduction_offset_eV": 0.23, "interface_dipole_eV": 0.21, "shortest_distance_across_A": 0.08}, "definitions": {"valence_offset_eV": "The film's valence edge less the substrate's.", "conduction_offset_eV": "The film's conduction edge less the substrate's.", "work_of_separation_J_per_m2": "The energy to part the interface into two relaxed slabs, with the film still strained.", "shortest_distance_across_A": "The shortest distance between an atom of the substrate and one of the film.", "interface_dipole_eV": "How far joining raises the film's levels against the substrate's, from where a common vacuum level puts them.", "standard_errors": "Rough allowances for tied endings, a field in a slab, charge in r²SCAN's bands or a semimetal's gap on the k-mesh. They aren't statistical, and leave out the method's own error."}, "search": ["the learned potential PET-MAD, with D3's dispersion, relaxed 96 placings of 6 pairs of endings, and has a work of separation of 1.38 J/m² for this one", "CdS(111)A is made neutral by a partly filled outer plane, and ends, before relaxing and in 4 cells of its face, in Cd₃, S₄ at 0.8 Å", "CaAgP ends, before relaxing and in one cell of its face, in Ca, P at 0.5 Å, Ag at 1.0 Å, CaAgP at 2.5 Å"], "other_endings": ["in the same DFT with CdS ending in S, Cd₄ at 2.5 Å and CaAgP ending in Ag, P at 0.5 Å, Ca at 1.0 Å, Ca at 2.0 Å, which ranks 0.07 J/m² behind: valence offset +1.74 eV, conduction offset −0.23 eV, dipole −1.23 eV and work of separation 1.34 J/m², with a bare ionisation energy of 6.64 eV for CdS, a bare ionisation energy of 3.67 eV for CaAgP and Ag–S nearest across (its joined cell's furthest atom, of S, moved 0.79 Å; less sure, for a field in a slab, next to no gap in the joined cell and a rearranged bare slab)", "in the same DFT with CaAgP ending in Ag, P at 0.5 Å, Ca at 1.0 Å, Ca at 2.0 Å, which ranks 0.10 J/m² behind: valence offset +2.34 eV, conduction offset +0.37 eV, dipole +0.10 eV and work of separation 1.21 J/m², with a bare ionisation energy of 3.67 eV for CaAgP and P–Cd nearest across (its joined cell's furthest atom, of Cd, moved 0.85 Å; less sure, for a field in a slab and charge in r²SCAN's own bands)", "another pair of endings ties with the first, in this ranking or in the potential's alone, so its values could have come first"], "bonding": "shortest distance across 2.68 Å (P–Cd, the film's atom first); contacts within 1.17 times their covalent radii and 0.7 Å of both atoms' shortest: P–Cd 5.0 per nm² at 2.68–2.83 Å, Ag–S 1.7 per nm² at 2.74 Å, Ca–S 10.1 per nm² at 2.78–3.17 Å, Ag–Cd 6.7 per nm² at 2.93–3.23 Å, Ca–Cd 3.4 per nm² at 3.26–3.29 Å", "structure": {"cell_A": [[8.29, 0.0, 0.0], [-4.145, 7.179, 0.0], [0.0, 0.0, 60.48]], "symbols": "Cd S S S S Cd Cd Cd Cd S S S S Cd Cd Cd Cd S S S S Cd Cd Cd Cd S S S S Cd Cd Cd Cd S S S S Cd Cd Cd Cd S S S S Cd Cd Cd Cd S S S S Cd Cd Cd Ca P Ag Ca Ag P Ag P Ca Ca P Ag Ca Ag P Ag P Ca Ca P Ag Ca Ag P Ag P Ca Ca P Ag Ca Ag P Ag P Ca Ca P Ag Ca Ag P Ag P Ca Ca P Ag Ca Ag P Ag P Ca Ca P Ag Ca Ag P Ag P Ca Ca P Ag Ca Ag P Ag P Ca", "substrate_atoms": 56, "positions_from_the_learned_potential_A": [[2.06, 1.18, 7.09], [2.07, 5.98, 7.9], [4.05, 2.34, 8.05], [-2.07, 6.07, 8.08], [0.08, 2.34, 8.07], [3.98, 7.07, 9.02], [6.21, 3.57, 8.7], [0.17, 7.08, 9.02], [2.07, 3.78, 9.01], [4.14, 7.18, 11.53], [6.22, 3.59, 11.32], [0.0, 7.18, 11.52], [2.07, 3.6, 11.52], [2.07, 1.2, 12.3], [-0.0, 4.79, 12.3], [6.22, 1.2, 12.3], [4.15, 4.79, 12.3], [2.07, 1.2, 14.84], [-0.0, 4.79, 14.84], [6.22, 1.2, 14.84], [4.15, 4.79, 14.84], [4.15, 2.39, 15.69], [2.07, 5.98, 15.69], [-0.0, 2.39, 15.69], [-2.07, 5.98, 15.69], [4.15, 2.39, 18.22], [2.07, 5.98, 18.22], [-0.0, 2.39, 18.22], [-2.07, 5.98, 18.22], [-2.07, 3.59, 19.07], [-0.0, 0.0, 19.07], [2.07, 3.59, 19.07], [4.15, 0.0, 19.07], [-2.07, 3.59, 21.61], [-0.0, 0.0, 21.61], [2.07, 3.59, 21.61], [4.15, 0.0, 21.61], [0.0, 4.79, 22.45], [2.07, 1.2, 22.45], [4.15, 4.79, 22.45], [6.22, 1.2, 22.45], [-0.1, 4.85, 25.01], [2.14, 1.12, 25.04], [4.22, 4.74, 25.03], [6.08, 1.3, 24.94], [2.08, 6.03, 25.42], [4.07, 2.42, 26.1], [-2.15, 6.0, 26.17], [-0.01, 2.37, 25.44], [2.45, 6.25, 27.9], [4.05, 2.46, 28.74], [-1.98, 5.86, 28.8], [0.08, 2.14, 27.95], [-1.64, 3.24, 29.45], [4.97, 0.0, 29.61], [1.33, 4.17, 28.31], [0.5, 7.15, 53.39], [4.16, 2.64, 52.93], [1.99, 3.89, 52.32], [4.6, 4.78, 50.99], [-0.57, 5.38, 50.93], [2.02, 6.28, 51.06], [1.75, 4.04, 49.43], [-2.13, 6.27, 48.93], [0.73, 7.02, 48.49], [3.84, 5.22, 47.43], [0.98, 4.48, 46.96], [-1.35, 5.83, 46.46], [1.47, 6.58, 44.94], [2.52, 3.59, 44.94], [5.13, 4.48, 44.94], [-1.35, 5.82, 43.43], [0.97, 4.48, 42.93], [3.84, 5.22, 42.45], [0.73, 7.02, 41.39], [4.08, 2.68, 40.92], [1.76, 4.03, 40.42], [4.57, 4.79, 38.91], [-0.59, 5.38, 38.9], [2.02, 6.27, 38.9], [1.76, 4.03, 37.39], [-2.13, 6.27, 36.89], [0.73, 7.02, 36.42], [3.83, 5.23, 35.36], [0.99, 4.47, 34.92], [-1.34, 5.82, 34.41], [1.48, 6.56, 32.91], [2.59, 3.55, 32.84], [2.99, 0.84, 32.82], [-1.13, 5.76, 31.38], [1.07, 4.43, 30.96], [3.83, 5.3, 30.12], [-1.58, 3.56, 53.39], [-2.06, 6.23, 52.93], [-0.08, 0.3, 52.32], [2.53, 1.19, 50.99], [5.65, 1.79, 50.93], [-0.06, 2.69, 51.06], [7.96, 0.45, 49.43], [4.09, 2.68, 48.93], [-1.34, 3.43, 48.49], [1.76, 1.63, 47.43], [7.19, 0.89, 46.96], [4.86, 2.24, 46.46], [-0.61, 2.99, 44.94], [-3.7, 7.18, 44.94], [3.06, 0.89, 44.94], [4.87, 2.23, 43.43], [7.19, 0.89, 42.93], [1.76, 1.63, 42.45], [-1.34, 3.43, 41.39], [-2.13, 6.27, 40.92], [7.97, 0.44, 40.42], [2.5, 1.2, 38.91], [5.63, 1.79, 38.9], [-0.05, 2.68, 38.9], [7.97, 0.44, 37.39], [4.08, 2.68, 36.89], [-1.34, 3.43, 36.42], [1.75, 1.63, 35.36], [7.18, 0.9, 34.93], [4.83, 2.26, 34.43], [-0.58, 3.02, 32.88], [0.43, 0.0, 32.89], [5.14, 4.56, 32.82], [4.91, 2.22, 31.58], [7.12, 0.94, 31.03], [1.65, 1.48, 30.13]], "relaxed_positions_A": [[2.06, 1.18, 7.09], [2.07, 5.98, 7.9], [4.05, 2.34, 8.05], [-2.07, 6.07, 8.08], [0.08, 2.34, 8.07], [3.98, 7.07, 9.02], [6.21, 3.57, 8.7], [0.17, 7.08, 9.02], [2.07, 3.78, 9.01], [4.14, 7.18, 11.53], [6.22, 3.59, 11.32], [0.0, 7.18, 11.52], [2.07, 3.6, 11.52], [2.07, 1.2, 12.3], [0.0, 4.79, 12.3], [6.22, 1.2, 12.3], [4.15, 4.79, 12.3], [2.07, 1.2, 14.84], [0.0, 4.79, 14.84], [6.22, 1.2, 14.84], [4.15, 4.79, 14.84], [4.15, 2.39, 15.69], [2.07, 5.98, 15.69], [0.0, 2.39, 15.69], [-2.07, 5.98, 15.69], [4.15, 2.39, 18.22], [2.07, 5.98, 18.22], [0.0, 2.39, 18.22], [-2.07, 5.98, 18.22], [-2.07, 3.59, 19.07], [0.0, 0.0, 19.07], [2.07, 3.59, 19.07], [4.15, 0.0, 19.07], [-2.07, 3.59, 21.61], [0.0, 0.0, 21.61], [2.07, 3.59, 21.61], [4.15, 0.0, 21.61], [0.0, 4.79, 22.45], [2.07, 1.2, 22.45], [4.15, 4.79, 22.45], [6.22, 1.2, 22.45], [-0.11, 4.86, 24.99], [2.14, 1.12, 25.02], [4.22, 4.75, 25.01], [6.07, 1.31, 24.93], [2.08, 6.03, 25.43], [4.06, 2.43, 26.12], [-2.15, 6.01, 26.19], [-0.01, 2.37, 25.45], [2.45, 6.26, 27.91], [4.04, 2.47, 28.74], [-1.97, 5.87, 28.79], [0.07, 2.14, 27.94], [-1.63, 3.23, 29.47], [4.98, 0.01, 29.61], [1.33, 4.16, 28.32], [0.52, 7.13, 53.42], [4.18, 2.63, 52.96], [2.02, 3.88, 52.35], [4.62, 4.77, 51.02], [-0.55, 5.36, 50.96], [2.04, 6.26, 51.09], [1.77, 4.02, 49.46], [-2.11, 6.26, 48.96], [0.75, 7.0, 48.52], [3.86, 5.21, 47.46], [1.0, 4.46, 46.98], [-1.33, 5.81, 46.49], [1.49, 6.57, 44.97], [2.54, 3.57, 44.97], [5.15, 4.46, 44.97], [-1.33, 5.81, 43.45], [1.0, 4.46, 42.96], [3.86, 5.21, 42.48], [0.75, 7.0, 41.42], [4.11, 2.67, 40.95], [1.78, 4.02, 40.45], [4.6, 4.77, 38.94], [-0.57, 5.37, 38.93], [2.04, 6.25, 38.93], [1.78, 4.01, 37.42], [-2.11, 6.26, 36.92], [0.75, 7.0, 36.45], [3.85, 5.21, 35.38], [1.01, 4.46, 34.93], [-1.33, 5.81, 34.43], [1.47, 6.56, 32.93], [2.57, 3.56, 32.87], [2.99, 0.85, 32.82], [-1.13, 5.77, 31.4], [1.06, 4.42, 30.97], [3.82, 5.31, 30.14], [-1.56, 3.54, 53.42], [-2.04, 6.22, 52.96], [-0.06, 0.29, 52.35], [2.55, 1.18, 51.02], [5.67, 1.77, 50.96], [-0.04, 2.67, 51.09], [7.98, 0.43, 49.46], [4.11, 2.67, 48.96], [-1.32, 3.41, 48.52], [1.78, 1.62, 47.46], [7.21, 0.87, 46.98], [4.88, 2.22, 46.49], [-0.59, 2.98, 44.97], [-3.67, 7.16, 44.97], [3.08, 0.87, 44.97], [4.89, 2.22, 43.45], [7.21, 0.87, 42.96], [1.78, 1.62, 42.48], [-1.32, 3.41, 41.42], [-2.11, 6.26, 40.95], [7.99, 0.43, 40.45], [2.52, 1.18, 38.94], [5.65, 1.78, 38.93], [-0.03, 2.67, 38.93], [7.99, 0.42, 37.42], [4.1, 2.67, 36.92], [-1.32, 3.41, 36.45], [1.77, 1.61, 35.37], [7.2, 0.89, 34.95], [4.85, 2.25, 34.46], [-0.59, 3.01, 32.91], [0.43, -0.01, 32.91], [5.14, 4.55, 32.83], [4.9, 2.24, 31.6], [7.12, 0.92, 31.05], [1.63, 1.47, 30.13]], "largest_force_eV_per_A": 0.03}, "notes_on_the_results": {"warnings": ["The slab of CdS carries a field, by which its levels are put 0.18 eV lower at the interface than in its middle. The values are less sure for that.", "CdS's bare levels, and so the dipole, are those of its partly filled plane, and may be far from a real surface's. So may the line-up, where the crystals hardly bond.", "In r²SCAN's narrower gaps the two crystals' bands overlap, so charge that passes between them may make the offsets too small.", "The joined cell has rearranged, moving an atom of Cd in CdS by 1.3 Å, and another search could end elsewhere."]}, "run_times": ["structure search with the learned potential PET-MAD and D3 (128 atoms): 349 s on 16 vCPUs (AMD EPYC).", "r²SCAN+rVV10 potentials and edges of a bulk crystal in our DFT code, 2 runs (2 to 9 atoms): 7 to 13 s each on 16 vCPUs (AMD EPYC, Intel Xeon).", "HSE06 band edges of a bulk crystal in our DFT code, 2 runs (2 to 9 atoms): 7 to 9 s each on 16 vCPUs (AMD EPYC, Intel Xeon).", "r²SCAN+rVV10 relaxation of a slab in our DFT code, 7 runs (56 to 128 atoms): 27 to 312 s each on 16 vCPUs (AMD EPYC).", "r²SCAN+rVV10 single point of a slab in our DFT code, 7 runs (56 to 128 atoms): 66 to 609 s each on 16 vCPUs (AMD EPYC, Intel Xeon)."]}